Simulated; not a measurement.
{"formula": "Ag5Ge2Te7", "space_group": "C2", "property": "orbital make-up of the electronic states", "method": {"name": "r²SCAN+rVV10, with Löwdin's projections of the states", "program": "our DFT code", "known_error": "In our tests on 61 crystals, our DFT code and VASP agreed within 0.05 eV on a centre and 1 point on a share nine times in ten, but another choice of orbitals often changes a share by 10 to 60% of itself, and typically moves a centre by 0.1 eV, or by 0.3 for an early metal's d and 0.7 for a metal's p."}, "notes": ["Our DFT code projects the states on free atoms' orbitals, made orthogonal by Löwdin's method, and our own script averages over energy, so counts and shares are approximate.", "A shell's centre is the mean energy of the middle 80% of its filled states, over all its element's atoms, and its marks are the means around their 10% and 90% points. Its count includes its share of the bonds, so a formally empty shell has one too.", "Energies are from the Fermi level, and states are counted down to −12 eV, or −17 for Ge 4s, Ge 4p, Te 5s and Te 5p. A shell may have gaps between its marks, so its centre is a mean and needn't be a level. Weight in a distant band can pull a mark far out, and the centre too.", "Densities of states are of both spins, and are converged to about 5%, except beside narrow peaks and in dips. Those at the Fermi level are averaged over about 0.1 eV, so beside a steep edge they take in its tail.", "The rest of the states lies in shells that aren't named, such as most elements' outer s, or in no orbital, as between the atoms. Most metals' empty p shells aren't projected on, so their neighbours' counts and shares take in part of that weight.", "These states are calculated without spin–orbit coupling, which would split Te 5p."], "structure": {"cell": {"a": 13.809, "b": 6.407, "c": 9.797, "beta": 99.52}, "sites": [["Ag", "2a", 0, 0, 0], ["Ag", "4c", 0.1401, 0.0261, 0.4396], ["Ag", "4c", 0.2072, 0.515, 0.141], ["Ge", "4c", 0.074, 0.502, 0.7161], ["Te", "2b", 0, 0.745, 0.5], ["Te", "4c", 0.0644, 0.2686, 0.2175], ["Te", "4c", 0.1436, 0.7577, 0.9142], ["Te", "4c", 0.2177, 0.2851, 0.6499]], "relaxed_in": "r²SCAN+rVV10", "starting_structure": "a guess, made by putting other elements into another crystal's structure, and relaxing or resizing it with learned potentials"}, "values": {"filled_shells": {"Ag 4d": {"electrons_per_atom": 9.8, "centre_eV": -4.08, "lower_mark_eV": -4.8, "upper_mark_eV": -2.4}, "Ge 4s": {"electrons_per_atom": 1.4, "centre_eV": -9.46, "lower_mark_eV": -12.7, "upper_mark_eV": -5.8}, "Ge 4p": {"electrons_per_atom": 2.4, "centre_eV": null, "lower_mark_eV": null, "upper_mark_eV": -1.9}, "Te 5s": {"electrons_per_atom": 1.8, "centre_eV": -11.26, "lower_mark_eV": -12.5, "upper_mark_eV": -6.5}, "Te 5p": {"electrons_per_atom": 4.4, "centre_eV": -2.69, "lower_mark_eV": -5.2, "upper_mark_eV": -0.5}}, "states_at_the_fermi_level_per_eV_per_atom": 0.4, "mean_states_per_eV_per_atom_in_ranges_from_the_fermi_level": {"−1.5 to 0 eV": 0.65, "−0.3 to 0 eV": 0.51, "0 to 0.3 eV": 0.23, "0 to 1.5 eV": 0.23}, "shares_at_the_fermi_level_percent": {"Te 5p": 77, "Ag 4d": 17, "Ge 4p": 1, "Te 5s": 1, "the rest": 4}, "states_at_the_fermi_level_per_eV_per_atom_of_its_element": {"Ag 4d": 0.19, "Ge 4s": 0.012, "Ge 4p": 0.039, "Te 5s": 0.004, "Te 5p": 0.62}}, "ground_state": {"method": "r²SCAN+rVV10", "program": "our DFT code", "energy_above_hull_meV_per_atom": 14, "magnetic_order": "none"}, "notes_on_the_results": {"notes": ["Part of Ge 4p lies far down, among the s bands, which pull its lower mark down to −11.4 eV, and can pull its centre too, which comes out at −4.72 eV, so neither is given as a value.", "Within 1.5 eV of the Fermi level the density of states, per eV and atom and averaged over about 0.1 eV, is highest (0.81) at the lower end of that range. Unaveraged, it is under 0.002, as in a gap or a very light band, from about +0.38 to +0.78 eV."]}, "run_times": {"this_property": ["Our DFT code, r²SCAN+rVV10 single point with density of states (14 atoms, 144 k-points, 1,008-point k-mesh for the density of states): 2.8 min on 16 vCPUs (AMD EPYC)."]}}